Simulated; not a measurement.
{"title": "Diffusion of Mo through ε-TaN, as an interstitial", "series": ["Guests in ε-TaN, between the sites", "Mo in conducting nitrides, between the sites"], "method": "Plane-wave PAW DFT in our DFT code, in a neutral periodic cell of the ideal crystal, of fixed size, at 0 K, with no zero-point energy or spin–orbit coupling. The learned potential PET-OMat-S 1.0 proposed starting structures, and gives none of the values. r²SCAN relaxed them with quicker settings: a 2×2×2 k-mesh, a smearing of 0.2 eV, coarser grids, larger cores for a host's late metals, and plane waves that fade out around 390 eV. r²SCAN's energies are single points at those structures, on a 5×4×4 mesh (interpolated from a coarser one) with that cutoff at 510 eV and a search for lower electronic and magnetic states, and are extrapolated from a smearing of 0.1 eV to none. PBEsol, RPBE and optB86b-vdW gave single points on the coarse mesh, with spin only where r²SCAN has moments and with those structures stretched to each one's own lattice, and take r²SCAN's correction for the mesh. HSE06 did likewise at r²SCAN's lattice, for r²SCAN's lowest form and highest saddle alone, though a hybrid on so coarse a mesh is unreliable in a conductor. Tantalum has 13 valence electrons.", "search": "The potential found 22 forms and tried 74 paths between them. r²SCAN then made 24 relaxations, screened the saddles that could matter by single points, and made 11 climbing-image elastic bands, from bent starts. No saddle's vibrations were calculated. The search lets the guest push out a host atom that stays near, but adds no other defect to the ideal crystal. This is diffusion through the perfect lattice, while in a real film grain boundaries are often much faster.", "definitions": "The migration barrier is the highest saddle of the lowest path found on which the guest can travel without end, over the defect's lowest form. The highest saddle over the guest's own element is the solution energy plus the barrier. The guest comes from body-centred cubic Mo. A relaxation volume is by how much the defect would swell the crystal at a fixed shape (which the bulk modulus also assumes), and directions are on the conventional cell's three axes.", "known_errors": "Interstitials' barriers in compounds haven't been checked against measurements. In tests, a final mesh 1.6 times as dense moved 9 barriers by 0.01 eV on average (0.4% of their size, and 0.03 eV at most), and 21 vacancies' formation energies by 0.03 eV on average (1.4% of their size, and 0.13 eV at most). Cells of twice the size moved 14 barriers by 0.09 eV on average (3.0% of their size, and 0.39 eV at most), and 12 vacancies' formation energies by 0.07 eV on average (2.3% of their size, and 0.29 eV at most). VASP in our DFT code's place moved 7 barriers by 0.01 eV on average (0.3% of their size, and 0.02 eV at most), and 4 vacancies' formation energies by 0.01 eV on average (0.3% of their size, and 0.02 eV at most). The search can miss a lower path or form. Of 53 routes that a test searched again, twice as hard and with other potentials, 4 ended with a saddle or a resting form over 0.1 eV lower, and 2 with one that much higher, by up to 23% of the barrier. ", "doubts": ["Some of these results are doubtful; see the notes after them."], "host": {"name": "ε-TaN", "structure": "the hexagonal ε phase", "space_group": "P-62m (189)", "r²SCAN lattice constants, Å": [5.201, 5.201, 2.909], "r²SCAN bulk modulus, GPa": 324, "supercell": "270 sites, at least 14.55 Å from their images", "formation energy, eV per atom": {"r²SCAN": -1.35, "PBEsol": -1.34, "RPBE": -0.98, "optB86b-vdW": -1.34}, "r²SCAN mean Bader charges, e": {"Ta": 1.72, "N": -1.72}, "r²SCAN chemical potentials, in eV from the pure elements'": {"Ta-rich": {"Ta": 0.0, "N": -2.7}, "N-rich": {"Ta": -2.7, "N": 0.0}}}, "values": {"migration barrier, eV": {"r²SCAN": 1.96, "PBEsol": 1.96, "RPBE": 1.93, "optB86b-vdW": 1.92, "HSE06": 2.21}, "solution energy, eV": {"r²SCAN": 9.65, "PBEsol": 9.39, "RPBE": 9.0, "optB86b-vdW": 9.19}, "highest saddle over the guest's own element, eV": {"r²SCAN": 11.61, "PBEsol": 11.35, "RPBE": 10.93, "optB86b-vdW": 11.11}, "directions": "That barrier is for travel within the (0 0 1) plane or any equivalent.", "migration barrier in all three dimensions (an upper bound), eV": {"r²SCAN": 2.3, "PBEsol": 2.23, "RPBE": 2.13, "optB86b-vdW": 2.19}, "agreement": "r²SCAN, PBEsol, RPBE and optB86b-vdW put the migration barrier from 1.92 to 1.96 eV, a spread of 2% of r²SCAN's value."}, "rates": {"about": "Each is log₁₀ of a rate in s⁻¹, as ν exp(−E/kT) with that functional's energy. ν is 7.6 THz, the frequency in a sine-shaped well of the limiting hop's r²SCAN height, length and mass. That leaves out the entropy and the number of equivalent hops, which can add two or more decades, and an error of 0.1 eV is 0.75 decades at 400 °C.", "one interstitial's passages over the highest saddle": {"100 °C": {"r²SCAN": -13.6, "PBEsol": -13.6, "RPBE": -13.2, "optB86b-vdW": -13.1}, "400 °C": {"r²SCAN": -1.8, "PBEsol": -1.8, "RPBE": -1.6, "optB86b-vdW": -1.5}, "800 °C": {"r²SCAN": 3.7, "PBEsol": 3.7, "RPBE": 3.8, "optB86b-vdW": 3.8}}}, "the lowest form, in r²SCAN": {"form": "The guest lies off the sites, 0.85 Å from the nearest. Empty or shared sites: N (0.8 Å from the guest), Ta (1.6 Å from the guest). An atom of N (2.2 Å from the guest) lies off the sites, 2.03 Å from an atom of Ta. An atom of Ta (2.3 Å from the guest) lies off the sites, 2.0 Å from an atom of N.", "guest's nearest atoms' distances, Å": {"N": [2.17, 2.26], "Ta": [2.32, 2.35, 2.43, 2.76, 2.77]}, "guest's Bader charge, e": -0.18, "guest's Bader volume, Å³": 15.6, "guest's moment, μB": 0.0, "relaxation volume, Å³": 21.4, "atoms around the guest (x y z from it, Å)": "N -0.79 -0.85 1.83; N 0.55 0.13 -2.19; Ta -2.19 0.14 0.75; Ta 1.33 -1.73 -0.86; Ta 1.28 1.88 -0.86; Ta 1.17 -1.43 2.05; Ta -1.53 0.13 -2.30; N 0.15 -2.79 0.61; Ta 1.15 1.68 2.07; N 0.11 2.93 0.65; N -2.72 -1.84 0.58; Ta -1.46 -2.89 -0.84; N 2.78 -1.76 0.64; N -2.67 2.08 0.63; N 2.75 1.97 0.63"}, "the highest saddle, in r²SCAN": {"on a hop in which": "the guest moves 1.09 Å", "guest's nearest atoms' distances, Å": {"N": [2.08, 2.08, 2.31, 2.31], "Ta": [2.26, 2.45, 2.45, 2.56]}, "guest's Bader charge, e": 0.63, "guest's Bader volume, Å³": 12.1, "guest's moment, μB": 0.0, "relaxation volume, Å³": 21.9, "atoms around the guest (x y z from it, Å)": "N 0.53 1.18 -1.63; N 0.53 1.18 1.63; Ta -1.78 1.40 0.00; N -1.75 -0.50 -1.42; N -1.75 -0.50 1.42; Ta 1.62 -0.57 -1.75; Ta 1.62 -0.57 1.75; Ta -1.32 -2.20 0.00; N 0.40 -2.25 -1.46; N 0.40 -2.25 1.46; Ta 1.41 2.46 0.00; Ta -1.16 0.98 -2.96; Ta -1.16 0.98 2.96"}, "path": {"about": "Energies here are r²SCAN's with the quicker settings, over form A, which is the lowest with the final ones. These hops can be repeated without end, and each round advances the guest by 2.6 Å along [0 1 0] on average.", "forms": {"A": {"energy, eV": 0.0, "form": "The guest lies off the sites, 0.85 Å from the nearest. Empty or shared sites: N (0.8 Å from the guest), Ta (1.6 Å from the guest). An atom of N (2.2 Å from the guest) lies off the sites, 2.03 Å from an atom of Ta. An atom of Ta (2.3 Å from the guest) lies off the sites, 2.0 Å from an atom of N."}, "B": {"energy, eV": 0.6, "form": "The guest lies off the sites, 1.8 Å from the nearest."}, "C": {"energy, eV": 1.34, "form": "The guest lies off the sites, 1.23 Å from the nearest. Empty or shared site: Ta (1.2 Å from the guest). An atom of Ta (2.2 Å from the guest) lies off the sites, 2.09 Å from an atom of N."}, "D": {"energy, eV": 1.53, "form": "The guest lies off the sites, 1.48 Å from the nearest."}, "E": {"energy, eV": 1.58, "form": "The guest lies off the sites, 1.16 Å from the nearest. Empty or shared site: Ta (1.2 Å from the guest). An atom of Ta (2.2 Å from the guest) lies off the sites, 1.98 Å from an atom of N."}}, "hops": [{"from": "B", "to": "C", "in which": "the guest moves 1.09 Å", "top, eV": 1.96}, {"from": "C", "to": "D", "in which": "the guest moves 1.05 Å", "top, eV": 1.81}, {"from": "D", "to": "E", "in which": "the guest moves 1.09 Å", "top, eV": 1.72}, {"from": "E", "to": "B", "in which": "the guest moves 1.03 Å and an atom of Ta moves 1.01 Å", "top, eV": 1.86}]}, "notes_on_the_results": {"doubts": ["The search stopped with hops still untried that might give a lower path."]}, "run_times": ["r²SCAN relaxation of the perfect supercell, in our DFT code (270 atoms): 568 s on 16 vCPUs (AMD EPYC).", "r²SCAN single points at the full cutoff, on the fine mesh with a search for lower electronic states, and on the coarse mesh, in our DFT code (270 atoms): 63 s on one H200.", "single points in PBEsol, RPBE, optB86b-vdW, in our DFT code (270 atoms): 1,193 s on 8 vCPUs (AMD EPYC).", "relaxations of a reference crystal or molecule in each functional, in our DFT code, 8 runs (1 to 6 atoms): 5 to 84 s each on 8 vCPUs (AMD EPYC, Intel Xeon).", "a search for forms and paths with the learned potential PET-OMat-S 1.0, which only proposes structures (271 atoms): 2,553 s on 8 vCPUs (AMD EPYC).", "a stretch of the search for the lowest path, which is many r²SCAN relaxations and elastic bands, in our DFT code, 9 runs (271 atoms): 2,745 to 11,428 s each on 32 vCPUs (AMD EPYC, Intel Xeon).", "a stretch of the search for the lowest path, which is many r²SCAN relaxations and elastic bands, in our DFT code (271 atoms): 2,890 s on 16 vCPUs (AMD EPYC).", "a stretch of the search for the lowest path, which is many r²SCAN relaxations and elastic bands, in our DFT code (271 atoms): 1,326 s on one H100.", "r²SCAN single points at the full cutoff, on the fine mesh with a search for lower electronic states, and on the coarse mesh, in our DFT code, 6 runs (271 atoms): 62 to 135 s each on one H100.", "single points in PBEsol, RPBE, optB86b-vdW, in our DFT code (271 atoms): 151 s on one H100.", "single points in HSE06, in our DFT code (271 atoms): 235 s on one H100."]}